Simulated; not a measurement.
{"reaction": "Mo((CH3)3CN)2(N(CH3)2)2 + SiH3OH → Mo((CH3)3CNH)((CH3)3CN)(N(CH3)2)2(OSiH3)", "site": "SiH3OH stands for a lone silanol, in its smallest model. The surface is silica.", "what": "Addition across Mo=NC(CH3)3. It breaks H–O, and makes Mo–O and H–N.", "abbreviations": {"(CH3)3CN": "tert-butylimido, bound by N"}, "about": "In area-selective deposition, unwanted growth often starts at a few sites or flaws of the surface that should stay bare. This is one first reaction at such a site, of a precursor, a fragment of one, an inhibitor, a co-reactant or a by-product. The second reactant is a small molecule that stands for one site of a surface, and its other groups only cap the bonds that would go on into the solid. It's free in the gas, so it lacks the solid's stiffness, crowding and neighbouring sites, and a cap that bends round and binds can set a value or a trend. Each molecule is taken as a monomer, though some dimerise, as many of Al's do. The entropies and rates are those of two free molecules, so they don't give a chance of sticking to a surface. The reaction was listed by rule, so the same pair may react faster in another way, and its molecules may never have been made. A complex may be held by a cap, and needn't be the lowest. Formulas show which atoms were joined at the start, and no multiple bonds.", "method": {"program": "PySCF 2.15.1, in Gaussian basis sets with density fitting. Elements beyond Kr have scalar-relativistic core potentials, and lighter ones no relativity.", "search": "The learned potential OrbMol-v2 searched each molecule's shapes, conformers and spins. It sought the path from random guesses with the bonds half made, and by drawing the free molecules together, and followed each saddle down on both sides. Isomers of one complex are taken to interconvert freely.", "structures": "The lowest few forms of each molecule and the lowest path's saddles were relaxed in ωB97X-D3(BJ), in def2-TZVP with def2-SVP on C and H. So were that path's intermediates, and the reactants' complex and the deepest one where the potential binds them by over 34 kJ/mol, in one whole spin. That functional also gave the harmonic vibrations (by finite differences), the dipoles, the Mayer bond orders and the Hirshfeld charges, whose free atoms are spherical, spin-restricted Hartree–Fock ones.", "energies": "Single points on those structures in def2-TZVPD, with no counterpoise correction. ωB97M-V is the main method, and each molecule has the spin that is lowest in it. Open shells are unrestricted, and so is a singlet saddle, pair's complex or molecule with a partly filled d shell, where ωB97X-D3(BJ) finds that lower. Those states were tested for stability only in that functional, from which the others start. The d⁰ molecules of Cr, Ru and Os were tested too, unless a doubt says otherwise, but are taken as open shells only where all four functionals prefer that by 8 kJ/mol or more, since exact exchange favours it. Other singlet molecules are restricted and untested. r²SCAN has no exact exchange, and usually puts barriers too low. Spin–orbit coupling is left out, but for the levels of free O, OH and halogen atoms, which are from separate first-order PBE0 runs in our DFT code.", "thermal_terms": "Ideal gases at 1 bar, of rigid rotors with unscaled harmonic vibrations, each in one conformer. The entropy of modes under about 100 cm⁻¹ is damped by Grimme's formula. All the methods share these terms.", "rates": "Transition-state theory from the free reactants over each saddle, with Eckart's tunnelling. That is in series with their meeting, as hard spheres 5 Å across, and with the products' parting, by detailed balance with such a meeting (or for a single product, with its falling apart at kT/h). They're forward rates, in the limit of high pressure, with any complex in a steady state. An error of 10 kJ/mol changes one eightfold at 300 °C. The shared entropies' error can be tenfold too, and isn't in the spread."}, "known_errors": ["Against measurements on small molecules, ωB97M-V missed three of our five marks. Its reaction enthalpies are off by 7 kJ/mol on average (8%) in 27 cases with no transition metal, which passed, and by 20 (24%) in 14 with one, which missed. Its 16 rates of abstraction are off threefold on average, which passed. Its 12 other rates are off twentyfold, and their changes between like cases by 106%, which missed. The worst are its only two of transition metals: Ti(NMe2)4 with NH3 is ten million times too slow, for no known reason, and Fe(CO)4 with H2, which changes spin, 20,000 times too fast. Its 20 activation energies are off by 7 kJ/mol (42%), which missed. In that order CCSD(T), which lacks that Ti case, is off by 6%, 16%, elevenfold, eightfold and 21%. Four more cases have no calculated rate. Nearly all the rates are of silanes and germanes, and none is of Mo, W, Ru, Rh or Ir, nor of an exchange between centres, a silylation, an addition to an oxo or a transfer of O.", "In 47 random cases with a rate, most of them small, a separate search from other random starts gave one over ten times higher in 1 (2%), by 300,000 times, and over ten times lower in 2.", "DFT refines only the potential's lowest saddle for a stage, unless that fails. ", "No site's model was checked against a measurement on a surface. So a small difference between two sites may be chance."], "molecules": {"Mo((CH3)3CN)2(N(CH3)2)2": {"spin": "singlet", "charges_e": ["Mo +0.76"], "dipole_D": 0.44, "symmetry_number": 2}, "SiH3OH": {"spin": "singlet", "reacting_bonds": ["H–O 0.96 Å, order 0.94"], "dipole_D": 1.35, "symmetry_number": 1}, "Mo((CH3)3CNH)((CH3)3CN)(N(CH3)2)2(OSiH3)": {"spin": "singlet", "reacting_bonds": ["Mo–O 2.05 Å, order 0.65", "H–N 1.01 Å, order 0.92"], "charges_e": ["Mo +0.84"], "dipole_D": 4.71, "symmetry_number": 1}}, "the_parted_bond_in_the_product": "H–O 2.24 Å, order 0.00", "reaction_enthalpy_at_298_K_kJ_mol": {"ωB97M-V": -51.5, "PW6B95-D3(BJ)": -53.4, "PBE0-D3(BJ)": -47.1, "r²SCAN-D4": -57.6, "range": "10.5 kJ/mol, 20% of their mean size", "signs": "agree"}, "of_which_zero_point_kJ_mol": 17.2, "reaction_entropy_at_298_K_J_mol_K": -212.0, "ωB97M-V_reaction_free_energy_at_1_bar_kJ_mol": {"100 °C": 27.3, "200 °C": 47.9, "300 °C": 68.3, "400 °C": 88.4}, "paths": [{"whole_spin": "singlet", "tries": 224, "path": "The lowest found. A lower one may exist.", "stages": [{"saddle_between": "the reactants' complex and the product, by descents on the potential, whose saddle is like this one", "imaginary_mode_cm-1": "1176i", "enthalpy_over_the_free_reactants_at_298_K_kJ_mol": {"ωB97M-V": 15.8, "PW6B95-D3(BJ)": 14.0, "PBE0-D3(BJ)": 10.0, "r²SCAN-D4": 1.7, "range": "14.1 kJ/mol, 136% of their mean size", "signs": "too near zero to tell"}, "of_which_zero_point_kJ_mol": -2.5, "entropy_at_298_K_J_mol_K": -195.1, "parting": ["H–O 1.22 Å, order 0.46"], "forming": ["Mo–O 2.62 Å, order 0.30", "H–N 1.26 Å, order 0.41"], "other_bonds_between_the_two": ["Mo–H 2.23 Å, order 0.13"], "charge_on_the_first_reactants_atoms_e": 0.28, "structure_Å": "Mo 0.00 0.00 0.00; C 0.87 0.28 3.50; H 1.45 0.39 4.43; H 0.87 1.24 2.97; H -0.17 0.03 3.76; C 1.46 -0.82 2.61; C 2.90 -0.46 2.20; H 2.90 0.48 1.63; H 3.32 -1.25 1.55; H 3.54 -0.34 3.08; C 1.45 -2.17 3.35; H 0.43 -2.43 3.64; H 2.08 -2.12 4.25; H 1.84 -2.97 2.70; N 0.63 -0.96 1.42; C 1.93 3.36 1.06; H 2.50 4.29 0.88; H 0.99 3.62 1.56; H 2.52 2.72 1.73; C 1.65 2.65 -0.27; C 0.82 3.55 -1.20; H -0.15 3.80 -0.73; H 1.36 4.49 -1.40; H 0.63 3.04 -2.16; C 2.96 2.24 -0.96; H 3.57 3.13 -1.18; H 2.75 1.71 -1.90; H 3.55 1.57 -0.31; N 0.89 1.45 -0.02; C -2.98 -0.07 -0.18; H -3.48 -0.47 0.72; H -2.72 -0.92 -0.82; H -3.71 0.56 -0.73; N -1.81 0.73 0.15; C -2.16 1.97 0.80; H -1.25 2.55 1.04; H -2.70 1.79 1.75; H -2.81 2.59 0.15; C 0.82 -2.19 -1.91; H 1.83 -2.16 -2.37; H 0.90 -2.72 -0.95; H 0.16 -2.77 -2.58; N 0.30 -0.85 -1.71; C 0.26 -0.06 -2.93; H -0.24 0.90 -2.75; H 1.27 0.13 -3.33; H -0.32 -0.59 -3.70; O -1.21 -2.25 0.60; H -0.26 -1.83 1.24; Si -1.66 -3.71 0.09; H -2.67 -4.35 0.98; H -0.51 -4.67 -0.01; H -2.27 -3.62 -1.27"}], "lowest_complexes_found": [{"what": "the reactants' complex", "enthalpy_over_the_free_reactants_at_298_K_kJ_mol": {"ωB97M-V": -36.2, "PW6B95-D3(BJ)": -33.3, "PBE0-D3(BJ)": -38.8, "r²SCAN-D4": -37.8, "range": "5.5 kJ/mol, 15% of their mean size", "signs": "agree"}, "entropy_at_298_K_J_mol_K": -173.4, "parting": ["H–O 0.99 Å, order 0.83"], "forming": ["Mo–O 3.72 Å, order 0.05", "H–N 3.03 Å, order 0.00"], "charge_on_the_first_reactants_atoms_e": 0.12}]}], "rates": {"°C": [100, 200, 300, 400], "log10_rate_constant_cm3_per_molecule_and_s": {"ωB97M-V": [-18.5, -18.0, -17.6, -17.3], "PW6B95-D3(BJ)": [-18.2, -17.8, -17.4, -17.2], "PBE0-D3(BJ)": [-17.7, -17.3, -17.1, -16.9], "r²SCAN-D4": [-16.7, -16.5, -16.4, -16.3], "range": [1.8, 1.5, 1.2, 1.0]}, "ωB97M-V_log10_chance_per_collision": [-9.0, -8.6, -8.2, -8.0], "ωB97M-V_limited_at_300_°C_by": "a saddle", "ωB97M-V_tunnelling_factor_at_the_highest_saddle": [2.4, 1.7, 1.5, 1.3]}, "run_times": ["search over shapes, conformers and spins, with the learned potential OrbMol-v2, 2 runs (47 to 53 atoms): 395 to 883 s each on 16 vCPUs (AMD EPYC).", "ωB97X-D3(BJ) relaxations and vibrations, and single points in four functionals, in PySCF, 2 runs (47 to 53 atoms): 9,578 to 20,066 s each on 32 vCPUs (AMD EPYC, Intel Xeon).", "search over shapes, conformers and spins, with the learned potential OrbMol-v2 (6 atoms): 14 s on 4 vCPUs (AMD EPYC).", "ωB97X-D3(BJ) relaxations and vibrations, and single points in four functionals, in PySCF (6 atoms): 55 s on 4 vCPUs (AMD EPYC).", "search for a reaction's path, with the learned potential OrbMol-v2 (53 atoms): 6,022 s on 16 vCPUs (AMD EPYC).", "ωB97X-D3(BJ) saddle search and vibrations, and single points in four functionals, in PySCF (53 atoms): 20,085 s on 32 vCPUs (Intel Xeon).", "ωB97X-D3(BJ) relaxation of a complex, its vibrations, and single points in four functionals, in PySCF (53 atoms): 22,427 s on 32 vCPUs (AMD EPYC).", "search for a reaction's path, with the learned potential OrbMol-v2 (53 atoms): 3,596 s on 32 vCPUs (AMD EPYC)."]}